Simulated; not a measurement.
{"formula": "BaPt2S4", "space_group": "P2_1/m", "property": "lattice thermal conductivity", "of": {"temperature_K": 600}, "method": {"name": "the phonons' Boltzmann equation with three-phonon, four-phonon and isotope scattering, and wave-like tunnelling between branches, on forces from r²SCAN", "program": "The DFT code, phono3py 4.13 and FourPhonon 1.3, with our own scripts for the force constants", "known_error": "In our test of r²SCAN near 300 K on 44 crystals that are bonded in three dimensions, it lay typically 13% above single crystals' measured values and 50% above polycrystals', and one in ten was off by a factor of 2."}, "notes": ["The crystal is taken as perfectly ordered, and any mixing of its elements on one kind of site, as in a solid solution, would usually lower the conductivity, and greatly if their masses differ widely.", "The conductivity is a mean over directions, for the perfect lattice as it is at 0 K, whether or not that survives to this temperature.", "The force constants were fitted to the forces in 100 randomly displaced supercells, with Born charges found by perturbation theory with r²SCAN.", "The strongest bonds set the cubic forces' share, which says little of a loosely held atom.", "The carriers' medians are weighted by the heat that each mode carries, and that of the free path needn't be the product of the other two. These medians follow whichever modes still carry the heat, so more scattering can raise them.", "The carriers' speed along a direction is only its part that way, and the figures that name no direction are of the mean.", "Branches are counted from the lowest at each wavevector.", "The phonons' mesh has 567 wavevectors, and a listed mode's share of the heat is that of all its equivalent wavevectors together. The modes nearest Γ also stand for the longer waves that the mesh misses, so their shares, and those of the lowest frequencies, depend on the mesh. The four-phonon rates are sampled at random, so the lifetime and share of a mode that is scattered mostly that way can be far off.", "Tunnelling between branches is in the conductivity, and is left out of the shares of the heat and of the medians.", "An element's sites are numbered in the order in which the structure lists them.", "Wavevectors q are in the reciprocal axes of the conventional cell.", "The values leave out spin–orbit coupling.", "The remaining notes are on the crystal's structure and ground state.", "The gap in r²SCAN is typically 20 to 30% too narrow, by our tests."], "structure": {"cell": {"a": 6.868, "b": 6.919, "c": 7.087, "beta": 109.72}, "sites": [["Ba", "2e", 0.2799, 0.25, 0.4939], ["Pt", "2a", 0, 0, 0], ["Pt", "2e", 0.5094, 0.25, 0.005], ["S", "2e", 0.0162, 0.25, 0.7861], ["S", "2e", 0.7877, 0.25, 0.5028], ["S", "4f", 0.3605, 0.0037, 0.1334]], "relaxed_in": "r²SCAN", "starting_structure": "a guess, made by putting other elements into another crystal's structure, and relaxing or resizing it with learned potentials"}, "values": {"conductivity_W_per_m_K": 1.5, "conductivity_by_axis_W_per_m_K": {"a": 1.4, "b": 2.1, "c": 0.91}, "principal_conductivities_W_per_m_K": [0.81, 1.4, 2.1], "isotopically_pure_conductivity_W_per_m_K": 1.5, "conductivity_in_100_nm_grains_W_per_m_K": 1.2, "conductivity_by_axis_within_one_100_nm_grain_W_per_m_K": {"a": 1.2, "b": 1.9, "c": 0.69}, "frequency_below_which_heat_is_carried_in_100_nm_grains_cm-1": {"50%": 46, "90%": 168}, "percent_of_heat_by_the_lowest_three_branches_in_100_nm_grains": 55, "lattice_thermal_diffusivity_mm2_per_s": 0.82, "isochoric_heat_capacity_MJ_per_m3_K": 1.78, "heat_carriers": {"median_free_path_nm": 13, "median_speed_km_per_s": 1.8, "median_lifetime_ps": 6.8, "percent_of_heat_capacity_that_carries_half_the_heat": 1.6}, "heat_carriers_along_the_best_direction": {"median_speed_km_per_s": 1.5, "median_lifetime_ps": 4.0, "percent_of_heat_capacity_that_carries_half_the_heat": 2.1}, "heat_carriers_along_the_worst_direction": {"median_speed_km_per_s": 1.3, "median_lifetime_ps": 14, "percent_of_heat_capacity_that_carries_half_the_heat": 0.26}, "frequency_below_which_heat_is_carried_cm-1": {"50%": 40, "90%": 157}, "percent_of_heat_by_frequency_cm-1": {"0 to 25": 25, "25 to 50": 37, "50 to 75": 7, "75 to 100": 8, "100 to 125": 10, "125 to 150": 3, "150 to 175": 4, "175 to 200": 2, "200 to 225": 0, "over 225": 5}, "percent_of_heat_by_branch": {"1": 20, "2": 24, "3": 19, "4": 2, "5": 1, "6": 1, "7 to 42": 33}, "modes_that_carry_the_most_heat": [{"branch": 3, "at": "q = (1/9, 1/9, 0)", "equivalent_wavevectors": 4, "frequency_cm-1": 30, "speed_km_per_s": 3.9, "lifetime_ps": 13, "percent_of_heat": 2.0}, {"branch": 2, "at": "q = (0, 1/9, 0)", "equivalent_wavevectors": 2, "frequency_cm-1": 12, "speed_km_per_s": 2.3, "lifetime_ps": 66, "percent_of_heat": 1.9}, {"branch": 3, "at": "q = (1/9, 1/9, −1/7)", "equivalent_wavevectors": 4, "frequency_cm-1": 35, "speed_km_per_s": 3.6, "lifetime_ps": 12, "percent_of_heat": 1.7}, {"branch": 2, "at": "q = (0, 0, 1/7)", "equivalent_wavevectors": 2, "frequency_cm-1": 14, "speed_km_per_s": 2.0, "lifetime_ps": 60, "percent_of_heat": 1.7}, {"branch": 3, "at": "q = (0, 1/9, 0)", "equivalent_wavevectors": 2, "frequency_cm-1": 22, "speed_km_per_s": 4.0, "lifetime_ps": 19, "percent_of_heat": 1.7}, {"branch": 3, "at": "q = (0, 1/9, 1/7)", "equivalent_wavevectors": 4, "frequency_cm-1": 29, "speed_km_per_s": 3.2, "lifetime_ps": 14, "percent_of_heat": 1.6}, {"branch": 2, "at": "q = (0, 1/9, 1/7)", "equivalent_wavevectors": 4, "frequency_cm-1": 19, "speed_km_per_s": 2.1, "lifetime_ps": 30, "percent_of_heat": 1.5}, {"branch": 2, "at": "q = (1/9, 0, 0)", "equivalent_wavevectors": 2, "frequency_cm-1": 12, "speed_km_per_s": 2.1, "lifetime_ps": 56, "percent_of_heat": 1.4}], "heat_capacity_weighted_anharmonic_linewidth_percent_of_frequency": 3.8, "that_linewidth_without_four_phonon_scattering_percent": 2.4, "cubic_forces_at_classical_thermal_displacements_percent_of_harmonic": 23, "four_phonon_percent_of_heat_carrying_phonons_scattering": 16, "tunnelling_percent_of_conductivity": 10}, "ground_state": {"method": "r²SCAN", "program": "dft", "energy_above_hull_meV_per_atom": 0, "magnetic_order": "none"}, "notes_on_the_results": {"notes": ["The direction of the lowest principal value lies 5° from the normal to a and b.", "The conductivity would be 20% higher without four-phonon scattering, and unchanged in the relaxation-time approximation.", "Our own correction for the longest sound waves, which phono3py's mesh samples poorly, gives 10% of the conductivity.", "The grains' walls are taken to scatter every phonon. The conductivity in grains includes 0.15 W/(m K) of tunnelling, which was calculated again with the walls' scattering added to the modes' widths. The values by axis within one grain include tunnelling.", "Tunnelling isn't calculated again for the mean values without four-phonon scattering and with one isotope of each element, but is held at 0.15 W/(m K).", "By the fitted force constants, the lowest optical mode at Γ is 53 cm⁻¹, moving the atoms mostly along b, with 76% of its kinetic energy on Ba and 21% on Pt (13% on Pt1); and the lowest mode of the waves that double the cell, at q = (0, 0, 1/2), is 29 cm⁻¹, moving the atoms mostly along b, with 79% of its kinetic energy on Pt (39% on Pt1 and 39% on Pt2) and 20% on S (12% on S3). Under 40 cm⁻¹ the fit can be off by tens of cm⁻¹, and can hide a weak instability. A mode can be low because its atoms are heavy, so these shares needn't show which atom is held most loosely.", "A separate calculation of its harmonic spectrum, by frozen waves, found no imaginary mode at its own wavevectors."]}, "run_times": {"this_property": ["Drawing of randomly displaced supercells: 2 s on 4 vCPUs (AMD EPYC).", "r²SCAN single point, 102 runs: from 6 s (42 atoms, 2×2×2 k-mesh) to 50 s (70 atoms, 2×2×2 k-mesh) on 16 vCPUs, summing to 24 min.", "r²SCAN single point, 2 runs (42 atoms, 6 k-points): 18 to 19 s each on 4 vCPUs (AMD EPYC).", "r²SCAN DFPT permittivity and Born charges with their ground state (14 atoms, 48 k-points, further k-points of its own for the field's response): 57 s on 16 vCPUs (AMD EPYC).", "phono3py and FourPhonon, phonon Boltzmann transport with three-phonon scattering and randomly sampled four-phonon processes, after a fit of force constants to given forces (14 atoms, 567 three-phonon q-points): 4.3 min on 16 vCPUs (Intel Xeon).", "Together these used 7.9 vCPU-hours."]}}